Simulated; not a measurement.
{"material": "Fd-3m Si(111) on R-3m La₂GeI₂(0001)", "family": "junctions of semiconductors and insulators", "design": {"substrate": "La2GeI2", "film": "Si", "fit": 1}, "method": "One abrupt interface between two stoichiometric slabs in vacuum, at 0 K, with the film strained to the substrate. Indices are on the axes of each space group's standard setting. Each crystal was relaxed beforehand in r²SCAN+rVV10 in VASP. The learned potential PET-MAD ranked its faces and endings, and with D3 chose the arrangement, and but for magnetic metals and some other magnets set the film's thinning and inner displacements and each slab's far face, which DFT holds as they are. r²SCAN+rVV10 in our DFT code (PAW, 480 eV, dipole correction) relaxed up to 6 Å on each side of the interface, and the same atoms of each slab alone, for up to three pairs of endings. The values are those of the pair with the highest work of separation less the cost of its two cuts, which is the potential's less what the bare slabs gain in DFT. A bare slab of diamond, Si, Ge or SiC is then run again, as a single point, from parallel and opposed spins on its atoms that lack a fourth neighbour. If that lowers it by over 0.02 J/m², the joined cell is run from the same start. A cell that spin lowers by over 0.005 J/m², and leaves with a force of over 0.3 eV/Å, is relaxed again with it, and each cell's lowest state counts. That is done for the first pair of endings, and for any other that trails it by less than the first's bare slabs gain plus 0.15 J/m², and their ranking then counts each joined cell's gain too. Band edges are those of the unstrained bulk crystals in HSE06, plus any spin–orbit shift, lined up by the atoms' potentials in each slab's middle, and followed to the interface along any field there. The spin–orbit shifts of La₂GeI₂ are from r²SCAN in VASP.", "check_against_measurements": {"summary": "The valence offsets were compared with published measurements on 103 pairs, whatever face was measured, and the conduction offsets on 40, many of them derived from measured gaps. They were 0.91 and 0.93 eV off (root mean square). Half of the valence offsets were within 0.38 eV, but 19 missed by over 1 eV, and the worst by 3.9 eV. Sorted afterwards, those with a face that is said to be made neutral by a partly filled plane, or with a warning of a field, did no better than predicting no change, and those with a gap of over 6 eV were about 1.2 eV off. The work and the dipole are unchecked. About a fifth of the library was added after this comparison: most of its magnets, ordered alloys and semimetals, every crystal of over 24 atoms, and those with Pr, Nd or a noble gas.", "properties": {"valence offset": {"bar": "missed, with a mean error in a change of 0.92 eV, against a bar of 0.35 and 1.76 for predicting no change", "least_change_taken_as_resolved": "0.95 eV"}, "conduction offset": {"bar": "missed, with a mean error in a change of 0.70 eV, against a bar of 0.35 and 1.42 for predicting no change", "least_change_taken_as_resolved": "0.95 eV"}}}, "known_limit": "Our DFT code often warns that a k-mesh, which is shifted off Γ, lacks the crystal's symmetry. For 107 bulk crystals with that warning, the HSE06 gaps were within 0.1 eV of VASP's. Its effect on the slabs is untested.", "warnings": ["Nothing tests how far the two crystals would react in time, or whether this interface could be grown. Other faces, endings or oxygen contents can give very different values."], "caution": "Some of these results are doubtful; see the notes after them.", "substrate": {"formula": "La2GeI2", "space_group": "R-3m", "lattice_lengths_A": [4.477, 4.477, 32.445], "face": "(0001)", "cells_in_the_ending": 1, "outer_planes_before_relaxing": "I, La at 2.1 Å", "on_the_relaxed_bare_face": "each element's outermost atom lies at a depth of 0.0 Å for I, 2.1 Å for La and 3.8 Å for Ge", "hse06_gap_eV": 0.64, "r2scan_rvv10_gap_without_spin_orbit_coupling_eV": 0.61, "spin_orbit_coupling_included": true, "bare_ionisation_energy_eV": 5.1, "bare_electron_affinity_eV": 4.47}, "film": {"formula": "Si", "space_group": "Fd-3m", "lattice_lengths_A": [5.431, 5.431, 5.431], "face": "(111)", "cells_in_the_ending": 1, "outer_planes_before_relaxing": "Si, Si at 0.8 Å", "note": "The lattice lengths are the unstrained crystal's, and the bare levels the strained film's.", "hse06_gap_eV": 1.12, "r2scan_rvv10_gap_without_spin_orbit_coupling_eV": 0.72, "spin_orbit_coupling_included": false, "bare_ionisation_energy_eV": 5.22, "bare_electron_affinity_eV": 4.1}, "fit": "4 cells of Si(111) on 3 of La₂GeI₂(0001), with [1-10] along [10-10], in 52.1 Å² and 113 atoms; the film is strained by +1.0% and +1.0% in the plane and −0.4% along its normal", "values": {"valence_offset_eV": null, "conduction_offset_eV": null, "work_of_separation_J_per_m2": null, "shortest_distance_across_A": null, "interface_dipole_eV": null, "alignment": null}, "standard_errors": {}, "definitions": {"valence_offset_eV": "The film's valence edge less the substrate's.", "conduction_offset_eV": "The film's conduction edge less the substrate's.", "work_of_separation_J_per_m2": "The energy to part the interface into two relaxed slabs, with the film still strained.", "shortest_distance_across_A": "The shortest distance between an atom of the substrate and one of the film.", "interface_dipole_eV": "How far joining raises the film's levels against the substrate's, from where a common vacuum level puts them."}, "search": ["La₂GeI₂ ends, before relaxing and in one cell of its face, in I, La at 2.1 Å", "Si ends, before relaxing and in one cell of its face, in Si, Si at 0.8 Å", "the far face of Si, away from the interface, is capped with hydrogen, which the count of atoms includes"], "other_endings": [], "bonding": null, "structure": {"cell_A": [[0.0, 7.755, 0.0], [-6.716, -3.877, 0.0], [0.0, 0.0, 71.68]], "symbols": "I La Ge La I I La Ge La I I La Ge La I I La Ge La I I La Ge La I I La Ge La I I La Ge La I I La Ge La I I La Ge La I Si Si Si Si Si Si Si Si Si Si Si Si Si Si Si Si H Si Si Si Si Si Si Si Si Si Si Si Si Si Si Si Si H Si Si Si Si Si Si Si Si Si Si Si Si Si Si Si Si H Si Si Si Si Si Si Si Si Si Si Si Si Si Si Si Si H", "substrate_atoms": 45, "positions_from_the_learned_potential_A": [[-2.24, 3.88, 7.68], [-2.24, 1.29, 9.75], [-4.48, 2.59, 11.42], [-2.24, 3.88, 13.11], [-2.24, 1.29, 15.17], [-4.48, 2.58, 18.51], [-4.48, 0.0, 20.57], [-2.24, 1.29, 22.25], [-4.48, 2.58, 23.93], [-4.48, 0.0, 25.99], [-2.24, 1.29, 29.33], [-4.48, 2.58, 31.39], [-4.49, 0.0, 33.06], [-2.24, 1.29, 34.72], [-4.43, 2.6, 36.82], [-4.48, 0.01, 7.68], [-4.48, -2.58, 9.75], [-0.0, 2.59, 11.42], [-4.48, -0.0, 13.11], [-4.48, 5.17, 15.17], [-0.0, 2.58, 18.51], [-6.72, 3.88, 20.57], [-4.48, 5.17, 22.25], [-0.0, 2.58, 23.93], [-6.72, 3.88, 25.99], [-4.48, 5.17, 29.33], [-6.72, -1.29, 31.39], [-6.72, 3.86, 33.06], [-4.47, 5.17, 34.73], [-0.0, 2.51, 36.78], [-0.0, 0.01, 7.68], [-0.0, 5.17, 9.75], [-2.24, -1.29, 11.42], [-0.0, 7.75, 13.11], [-6.72, 1.29, 15.17], [-2.24, 6.46, 18.51], [-2.24, 3.88, 20.57], [-6.72, 1.29, 22.25], [-2.24, 6.46, 23.93], [-2.24, 3.88, 25.99], [-0.0, 5.17, 29.33], [-2.24, 6.46, 31.39], [-2.23, 3.88, 33.07], [-6.71, 1.29, 34.78], [-2.27, -1.26, 36.8], [-4.67, 1.06, 62.51], [-2.44, 1.06, 61.77], [-2.43, 1.06, 59.42], [-3.55, 3.0, 58.65], [-3.55, 3.0, 56.3], [-4.67, 1.06, 55.53], [-4.67, 1.06, 53.18], [-2.43, 1.06, 52.41], [-2.43, 1.06, 50.05], [-3.55, 3.0, 49.28], [-3.55, 3.0, 46.93], [-4.67, 1.06, 46.16], [-4.66, 1.07, 43.8], [-2.42, 1.07, 43.04], [-2.42, 1.07, 40.65], [-3.57, 3.03, 40.15], [-4.67, 1.06, 64.0], [-4.67, 4.94, 62.51], [-2.44, 4.94, 61.77], [-2.43, 4.94, 59.42], [-3.55, -0.88, 58.65], [-3.55, -0.88, 56.3], [-4.67, 4.94, 55.53], [-4.67, 4.94, 53.18], [-2.43, 4.94, 52.41], [-2.43, 4.94, 50.05], [-3.55, -0.88, 49.28], [-3.55, -0.88, 46.93], [-4.67, 4.94, 46.16], [-4.67, 4.94, 43.8], [-2.43, 4.93, 43.04], [-2.33, 4.95, 40.66], [-3.56, -0.89, 40.11], [-4.67, 4.94, 64.0], [-1.32, 3.0, 62.51], [-5.79, -0.88, 61.77], [-5.79, -0.88, 59.42], [-0.19, 4.94, 58.65], [-0.19, 4.94, 56.3], [-1.31, 3.0, 55.53], [-1.31, 3.0, 53.18], [-5.79, -0.88, 52.41], [-5.79, -0.88, 50.05], [-0.19, 4.94, 49.28], [-0.19, 4.94, 46.93], [-1.31, 3.0, 46.16], [-1.3, 3.0, 43.8], [-5.78, -0.87, 43.05], [-5.83, -0.79, 40.67], [-0.17, 4.95, 39.66], [-1.32, 3.0, 64.0], [-1.32, 6.88, 62.51], [-5.79, 3.0, 61.77], [-5.79, 3.0, 59.42], [-0.19, 1.06, 58.65], [-0.19, 1.06, 56.3], [-1.31, 6.87, 55.53], [-1.31, 6.87, 53.18], [-5.79, 3.0, 52.41], [-5.79, 3.0, 50.05], [-0.19, 1.06, 49.28], [-0.19, 1.06, 46.93], [-1.31, 6.87, 46.16], [-1.31, 6.88, 43.8], [-5.79, 3.01, 43.05], [-5.85, 2.95, 40.67], [-0.16, 1.09, 40.08], [-1.32, 6.88, 64.0]], "relaxed_positions_A": [[-2.24, 3.88, 7.68], [-2.24, 1.29, 9.75], [-4.48, 2.59, 11.42], [-2.24, 3.88, 13.11], [-2.24, 1.29, 15.17], [-4.48, 2.58, 18.51], [-4.48, 0.0, 20.57], [-2.24, 1.29, 22.25], [-4.48, 2.58, 23.93], [-4.48, 0.0, 25.99], [-2.24, 1.29, 29.33], [-4.48, 2.58, 31.39], [-4.49, 0.01, 33.07], [-2.24, 1.29, 34.72], [-4.41, 2.62, 36.85], [-4.48, 0.01, 7.68], [-4.48, -2.58, 9.75], [-0.0, 2.59, 11.42], [-4.48, 0.0, 13.11], [-4.48, 5.17, 15.17], [0.0, 2.58, 18.51], [-6.72, 3.88, 20.57], [-4.48, 5.17, 22.25], [0.0, 2.58, 23.93], [-6.72, 3.88, 25.99], [-4.48, 5.17, 29.33], [-6.72, -1.29, 31.39], [-6.71, 3.86, 33.07], [-4.47, 5.17, 34.72], [-0.0, 2.49, 36.78], [-0.0, 0.01, 7.68], [-0.0, 5.17, 9.75], [-2.24, -1.29, 11.42], [0.0, 7.75, 13.11], [-6.72, 1.29, 15.17], [-2.24, 6.46, 18.51], [-2.24, 3.88, 20.57], [-6.72, 1.29, 22.25], [-2.24, 6.46, 23.93], [-2.24, 3.88, 25.99], [0.0, 5.17, 29.33], [-2.24, 6.46, 31.39], [-2.23, 3.88, 33.08], [-6.72, 1.29, 34.79], [-2.3, -1.24, 36.81], [-4.67, 1.07, 62.46], [-2.43, 1.07, 61.72], [-2.43, 1.07, 59.37], [-3.55, 3.01, 58.6], [-3.54, 3.01, 56.25], [-4.66, 1.07, 55.48], [-4.66, 1.07, 53.13], [-2.42, 1.07, 52.36], [-2.42, 1.07, 50.01], [-3.54, 3.01, 49.24], [-3.54, 3.01, 46.88], [-4.66, 1.07, 46.11], [-4.66, 1.07, 43.75], [-2.42, 1.07, 42.99], [-2.42, 1.07, 40.59], [-3.57, 3.04, 40.17], [-4.67, 1.07, 63.96], [-4.67, 4.95, 62.46], [-2.43, 4.95, 61.72], [-2.43, 4.95, 59.37], [-3.55, -0.87, 58.6], [-3.54, -0.87, 56.25], [-4.66, 4.95, 55.48], [-4.66, 4.95, 53.13], [-2.42, 4.95, 52.36], [-2.42, 4.95, 50.01], [-3.54, -0.87, 49.24], [-3.54, -0.87, 46.88], [-4.66, 4.95, 46.11], [-4.66, 4.95, 43.75], [-2.43, 4.94, 42.97], [-2.31, 4.96, 40.6], [-3.57, -0.89, 40.13], [-4.67, 4.95, 63.96], [-1.31, 3.01, 62.46], [-5.79, -0.87, 61.72], [-5.78, -0.87, 59.37], [-0.19, 4.95, 58.6], [-0.18, 4.95, 56.25], [-1.3, 3.01, 55.48], [-1.3, 3.01, 53.13], [-5.78, -0.87, 52.36], [-5.78, -0.87, 50.01], [-0.18, 4.95, 49.24], [-0.18, 4.95, 46.88], [-1.3, 3.01, 46.11], [-1.3, 3.01, 43.75], [-5.77, -0.87, 42.98], [-5.84, -0.77, 40.61], [-0.18, 4.96, 39.57], [-1.31, 3.01, 63.96], [-1.31, 6.89, 62.46], [-5.79, 3.01, 61.72], [-5.78, 3.01, 59.37], [-0.19, 1.07, 58.6], [-0.18, 1.07, 56.25], [-1.3, 6.89, 55.48], [-1.3, 6.89, 53.13], [-5.78, 3.01, 52.36], [-5.78, 3.01, 50.01], [-0.18, 1.07, 49.24], [-0.18, 1.07, 46.88], [-1.3, 6.89, 46.11], [-1.3, 6.88, 43.75], [-5.77, 3.01, 42.99], [-5.85, 2.93, 40.61], [-0.15, 1.09, 40.09], [-1.31, 6.89, 63.96]], "largest_force_eV_per_A": 0.245}, "spins_of_the_dangling_bonds": ["from a start with opposed spins, and in our DFT code's spheres, the 4 atoms with dangling bonds on Si's joining face keep 0.23 µB, of both signs, when it's bare, and 0.02 to 0.20 µB, of both signs, in the joined cell", "starting the dangling bonds with spin lowers the joined cell by 0.05 J/m²"], "notes_on_the_results": {"warnings": ["Alone, the slab of Si isn't fully reconstructed, and only its spins keep states out of the depths of its gap. Its bare levels, the dipole and the work may therefore be far from a real surface's, and so may the line-up where the crystals hardly bond.", "The joined cell has next to no gap in r²SCAN, so the offsets depend on how the states there are filled.", "The dangling bonds' spins were started only in the collinear ways that the method names, on structures that were found without them. r²SCAN often favours magnetism too much, and the real face may have none."], "why_null": "Values of valence_offset_eV, conduction_offset_eV, work_of_separation_J_per_m2, shortest_distance_across_A, interface_dipole_eV, alignment and bonding that aren't known to be sound are left out."}, "run_times": ["structure search with the learned potential PET-MAD and D3 (113 atoms): 192 s on 16 vCPUs (AMD EPYC).", "r²SCAN+rVV10 potentials and edges of a bulk crystal in our DFT code, 2 runs (2 to 5 atoms): 5 s each on 16 vCPUs (AMD EPYC, Intel Xeon).", "HSE06 band edges of a bulk crystal in our DFT code, 2 runs (2 to 5 atoms): 6 to 9 s each on 16 vCPUs (AMD EPYC, Intel Xeon).", "r²SCAN+rVV10 relaxation of a slab in our DFT code, 3 runs (45 to 113 atoms): 67 to 795 s each on 16 vCPUs (Intel Xeon).", "r²SCAN+rVV10 single point of a slab in our DFT code, 3 runs (45 to 113 atoms): 79 to 171 s each on 16 vCPUs (Intel Xeon).", "r²SCAN+rVV10 single point of a slab, from further starts of its spins, in our DFT code, 3 runs (68 atoms): 76 to 221 s each on 16 vCPUs (AMD EPYC, Intel Xeon).", "r²SCAN+rVV10 relaxation of a slab, from further starts of its spins, in our DFT code (68 atoms): 471 s on 16 vCPUs (Intel Xeon).", "r²SCAN+rVV10 single point of a slab, from further starts of its spins, in our DFT code (113 atoms): 403 s on 60 vCPUs (AMD EPYC).", "HSE06 band edges of La₂GeI₂, at listed points and over the zone, in our DFT code (5 atoms): 23 s on 16 vCPUs (Intel Xeon).", "HSE06 band edges of Si, at listed points and over the zone, in our DFT code (2 atoms): 7 s on 16 vCPUs (AMD EPYC)."]}